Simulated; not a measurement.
{"formula": "TaW2Mo5", "space_group": "I4/mmm", "property": "orbital make-up of the electronic states", "method": {"name": "r²SCAN, with Löwdin's projections of the states", "program": "our DFT code", "known_error": "In our tests on 61 crystals, our DFT code and VASP agreed within 0.05 eV on a centre and 1 point on a share nine times in ten, but another choice of orbitals often changes a share by 10 to 60% of itself, and typically moves a centre by 0.1 eV, or by 0.3 for an early metal's d and 0.7 for a metal's p."}, "notes": ["Our DFT code projects the states on free atoms' orbitals, made orthogonal by Löwdin's method, and our own script averages over energy, so counts and shares are approximate.", "A shell's centre is the mean energy of the middle 80% of its filled states, over all its element's atoms, and its marks are the means around their 10% and 90% points. Its count includes its share of the bonds, so a formally empty shell has one too.", "Energies are from the Fermi level, and states are counted down to −17 eV. A shell may have gaps between its marks, so its centre is a mean and needn't be a level. Weight in a distant band can pull a mark far out, and the centre too.", "Densities of states are of both spins, and are converged to about 5%, except beside narrow peaks and in dips. Those at the Fermi level are averaged over about 0.1 eV, so beside a steep edge they take in its tail.", "The rest of the states lies in shells that aren't named, such as most elements' outer s, or in no orbital, as between the atoms. Most metals' empty p shells aren't projected on, so their neighbours' counts and shares take in part of that weight.", "These states are calculated without spin–orbit coupling, which would split Ta 5d and W 5d."], "structure": {"cell": {"a": 6.345, "c": 6.341}, "sites": [["Ta", "2a", 0, 0, 0], ["W", "4c", 0, 0.5, 0], ["Mo", "2b", 0, 0, 0.5], ["Mo", "8f", 0.25, 0.25, 0.25]], "relaxed_in": "r²SCAN", "starting_structure": "a guess, made by putting other elements into another crystal's structure, and relaxing or resizing it with learned potentials"}, "values": {"filled_shells": {"Ta 5d": {"electrons_per_atom": 3.9, "centre_eV": -2.69, "lower_mark_eV": -4.7, "upper_mark_eV": -1.0}, "W 5d": {"electrons_per_atom": 4.8, "centre_eV": -2.9, "lower_mark_eV": -4.7, "upper_mark_eV": -1.2}, "Mo 4d": {"electrons_per_atom": 5.2, "centre_eV": -2.79, "lower_mark_eV": -4.8, "upper_mark_eV": -1.0}}, "states_at_the_fermi_level_per_eV_per_atom": 0.48, "mean_states_per_eV_per_atom_in_ranges_from_the_fermi_level": {"−1.5 to 0 eV": 0.72, "−0.3 to 0 eV": 0.44, "0 to 0.3 eV": 0.52, "0 to 1.5 eV": 0.71}, "shares_at_the_fermi_level_percent": {"Mo 4d": 63, "W 5d": 15, "Ta 5d": 6, "the rest": 16}, "states_at_the_fermi_level_per_eV_per_atom_of_its_element": {"Ta 5d": 0.23, "W 5d": 0.29, "Mo 4d": 0.48}}, "ground_state": {"method": "r²SCAN", "program": "our DFT code", "energy_above_hull_meV_per_atom": 6, "magnetic_order": "none"}, "notes_on_the_results": {"notes": ["Within 1.5 eV of the Fermi level the density of states, per eV and atom and averaged over about 0.1 eV, is highest (1.45) at the lower end of that range. Within 1.5 eV of the Fermi level it is lowest (0.39) at −0.30 eV."]}, "run_times": {"this_property": ["Our DFT code, r²SCAN single point with density of states (8 atoms, 8×8×8 k-mesh, 15×15×15 k-mesh for the density of states): 19 s on 16 vCPUs (AMD EPYC)."]}}